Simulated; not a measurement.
{"series": "Wet etching by OH⁻ with N(CH₃)₄⁺, with 3 further water molecules: Si(SiH₃)–SiH₃, with OH or F on the centre", "what_changes": "the number of F groups on the centre", "about": "These values are gathered from the members' own records, and the series may have further members that aren't given here. A pair of members is compared in the methods that have both. The methods disagree on it if two put it in opposite orders, each by more than any stated margin, and it's otherwise too close to tell if one is within that margin. Signs are counted likewise. A percentage is null where the mean size is within the margin. Agreement between methods doesn't show that they're right.", "quantities": [{"quantity": "the free-energy barrier at 25 °C, in kJ/mol, as the largest rise from the separate reactants, their complex or an intermediate", "methods_and_checks": ["Each cluster is a free molecule, whose name gives the bond that breaks after a dash, or as atoms 1 and 2 of its SMILES, and one step's rate isn't a film's etch rate. The functionals' values are def2-TZVPD single points by PySCF 2.15.1, in SMD water unless another continuum is named, on B3LYP-D4's structures, which a learned potential proposed, and with B3LYP-D4's vibrations. Any CCSD(T) is Psi4 1.11's DLPNO, with MP2's correction to the basis limit and ωB97M-V's solvation. The separate reactants are the cluster alone, and the etchant with its waters, each at 1 mol/L but for water, which is pure. Every method's barrier is along the path whose top is the lowest found by ωB97M-V, though it may start from a minimum beside that path, and every method's highest free energy is on that same path, which needn't be the lowest by the other methods. These calculations missed their check against measurements. ωB97M-V's barriers are 13 kJ/mol (17%) off on average for molecules in water, and order 49 of 53 clearly different pairs rightly, but its differences are about as far off as the measured ones are large. Against films' etch rates it's 27 kJ/mol (30%) off for Si, Ge and their compounds, and 44 (54%) too low for metals' oxides. It orders only 24 of 35 clear pairs of films rightly, and wrongly makes nitride faster than silica in dilute HF, and Ge slower than Si in H₂O₂.", "Water's own path also runs in such a bath, so a barrier above water's doesn't mean that this etchant slows the step.", "The etchant's parts start together, and the cost of bringing them together from a dilute bath is left out."], "members": [{"member": "Si(SiH₃)(OH)₂–SiH₃", "note": "Associative. Its zero leaves out the coming together of C₄H₁₂N⁺ and OH⁻ from a dilute bath, whose free energy is +6 kJ/mol by ωB97M-V at 1 mol/L, from three waters round each.", "ωB97M-V": 52.8, "PBE0-D3(BJ)": 59.9, "r²SCAN-D4": 57.8, "LC-ωPBE-D3(BJ)": 56.8, "ωB97M-V in C-PCM": 52.0}, {"member": "Si(SiH₃)F₂–SiH₃", "note": "Associative. Its zero leaves out the coming together of C₄H₁₂N⁺ and OH⁻ from a dilute bath, whose free energy is +6 kJ/mol by ωB97M-V at 1 mol/L, from three waters round each.", "ωB97M-V": 41.2, "PBE0-D3(BJ)": 42.1, "r²SCAN-D4": 43.8, "LC-ωPBE-D3(BJ)": 56.3, "ωB97M-V in C-PCM": 36.4}], "agreement": {"margin": 4.0, "all methods": {"on_each_member's_sign": {"agree": 2, "disagree": 0}, "on_each_pair's_order": {"agree": 0, "disagree": 0, "too_close_to_tell": 1}}, "PBE0-D3(BJ) against ωB97M-V": {"on_each_member's_sign": {"agree": 2, "disagree": 0}, "on_each_pair's_order": {"agree": 1, "disagree": 0}, "mean_difference": 4.0, "mean_absolute_difference_as_percent_of_the_mean_size": 8.5, "mean_absolute_difference_in_changes_between_members_as_percent_of_their_mean_size": 53.4}, "r²SCAN-D4 against ωB97M-V": {"on_each_member's_sign": {"agree": 2, "disagree": 0}, "on_each_pair's_order": {"agree": 1, "disagree": 0}, "mean_difference": 3.8, "mean_absolute_difference_as_percent_of_the_mean_size": 8.1, "mean_absolute_difference_in_changes_between_members_as_percent_of_their_mean_size": 20.7}, "LC-ωPBE-D3(BJ) against ωB97M-V": {"on_each_member's_sign": {"agree": 2, "disagree": 0}, "on_each_pair's_order": {"agree": 0, "disagree": 0, "too_close_to_tell": 1}, "mean_difference": 9.55, "mean_absolute_difference_as_percent_of_the_mean_size": 20.3, "mean_absolute_difference_in_changes_between_members_as_percent_of_their_mean_size": 95.7}, "ωB97M-V in C-PCM against ωB97M-V": {"on_each_member's_sign": {"agree": 2, "disagree": 0}, "on_each_pair's_order": {"agree": 1, "disagree": 0}, "mean_difference": -2.8, "mean_absolute_difference_as_percent_of_the_mean_size": 6.0, "mean_absolute_difference_in_changes_between_members_as_percent_of_their_mean_size": 34.5}}}, {"quantity": "the path's highest free energy above the separate reactants at 25 °C, in kJ/mol", "methods_and_checks": ["Each cluster is a free molecule, whose name gives the bond that breaks after a dash, or as atoms 1 and 2 of its SMILES, and one step's rate isn't a film's etch rate. The functionals' values are def2-TZVPD single points by PySCF 2.15.1, in SMD water unless another continuum is named, on B3LYP-D4's structures, which a learned potential proposed, and with B3LYP-D4's vibrations. Any CCSD(T) is Psi4 1.11's DLPNO, with MP2's correction to the basis limit and ωB97M-V's solvation. The separate reactants are the cluster alone, and the etchant with its waters, each at 1 mol/L but for water, which is pure. Every method's barrier is along the path whose top is the lowest found by ωB97M-V, though it may start from a minimum beside that path, and every method's highest free energy is on that same path, which needn't be the lowest by the other methods. These calculations missed their check against measurements. ωB97M-V's barriers are 13 kJ/mol (17%) off on average for molecules in water, and order 49 of 53 clearly different pairs rightly, but its differences are about as far off as the measured ones are large. Against films' etch rates it's 27 kJ/mol (30%) off for Si, Ge and their compounds, and 44 (54%) too low for metals' oxides. It orders only 24 of 35 clear pairs of films rightly, and wrongly makes nitride faster than silica in dilute HF, and Ge slower than Si in H₂O₂.", "Water's own path also runs in such a bath, so a barrier above water's doesn't mean that this etchant slows the step.", "The etchant's parts start together, and the cost of bringing them together from a dilute bath is left out."], "members": [{"member": "Si(SiH₃)(OH)₂–SiH₃", "ωB97M-V": 26.5, "PBE0-D3(BJ)": 31.8, "r²SCAN-D4": 27.1, "LC-ωPBE-D3(BJ)": 33.7, "ωB97M-V in C-PCM": 16.7}, {"member": "Si(SiH₃)F₂–SiH₃", "ωB97M-V": 20.6, "PBE0-D3(BJ)": 21.3, "r²SCAN-D4": 19.3, "LC-ωPBE-D3(BJ)": 19.3, "ωB97M-V in C-PCM": 22.3}], "agreement": {"margin": 4.0, "all methods": {"on_each_member's_sign": {"agree": 2, "disagree": 0}, "on_each_pair's_order": {"agree": 0, "disagree": 1}}, "PBE0-D3(BJ) against ωB97M-V": {"on_each_member's_sign": {"agree": 2, "disagree": 0}, "on_each_pair's_order": {"agree": 1, "disagree": 0}, "mean_difference": 3.0, "mean_absolute_difference_as_percent_of_the_mean_size": 12.7, "mean_absolute_difference_in_changes_between_members_as_percent_of_their_mean_size": 78.0}, "r²SCAN-D4 against ωB97M-V": {"on_each_member's_sign": {"agree": 2, "disagree": 0}, "on_each_pair's_order": {"agree": 1, "disagree": 0}, "mean_difference": -0.35, "mean_absolute_difference_as_percent_of_the_mean_size": 4.0, "mean_absolute_difference_in_changes_between_members_as_percent_of_their_mean_size": 32.2}, "LC-ωPBE-D3(BJ) against ωB97M-V": {"on_each_member's_sign": {"agree": 2, "disagree": 0}, "on_each_pair's_order": {"agree": 1, "disagree": 0}, "mean_difference": 2.95, "mean_absolute_difference_as_percent_of_the_mean_size": 18.0, "mean_absolute_difference_in_changes_between_members_as_percent_of_their_mean_size": 144.1}, "ωB97M-V in C-PCM against ωB97M-V": {"on_each_member's_sign": {"agree": 2, "disagree": 0}, "on_each_pair's_order": {"agree": 0, "disagree": 1}, "mean_difference": -4.05, "mean_absolute_difference_as_percent_of_the_mean_size": 24.4, "mean_absolute_difference_in_changes_between_members_as_percent_of_their_mean_size": 194.9}}}]}